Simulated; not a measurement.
{"material": "I4₁/amd YSi₂(001) on Pnma YScO₃(001)", "family": "metals on semiconductors and insulators", "design": {"substrate": "YScO3", "film": "YSi2", "fit": 1}, "method": "One abrupt interface between two stoichiometric slabs in vacuum, at 0 K, with the film strained to the substrate. Indices are on the axes of each space group's standard setting. Each crystal was relaxed beforehand in r²SCAN+rVV10 in VASP. The learned potential PET-MAD ranked its faces and endings, and with D3 chose the arrangement, and but for magnetic metals and some other magnets set the film's thinning and inner displacements and each slab's far face, which DFT holds as they are. r²SCAN+rVV10 in our DFT code (PAW, 480 eV, dipole correction) relaxed up to 6 Å on each side of the interface, and the same atoms of each slab alone, for up to three pairs of endings. The values are those of the pair with the highest work of separation less the cost of its two cuts, which is the potential's less what the bare slabs gain in DFT. Band edges are those of the unstrained bulk crystals in HSE06, plus any spin–orbit shift from r²SCAN in VASP, lined up by the atoms' potentials in each slab's middle, and followed to the interface along any field there.", "check_against_measurements": {"summary": "The barriers were compared with published measurements on 249 pairs, whatever face was measured and with a pair's two barriers related by its measured gap, and were 0.45 eV off for electrons and 0.53 for holes (root mean square), with the largest misses on wide gaps. Their differences between two substrates under one metal beat predicting none, though for electrons only narrowly without the gaps of over 5 eV, but those between two metals on one substrate didn't: they were 0.44 eV off against 0.38, though 70% of those measured at 0.2 eV or more had the right sign. The works were compared with those of 62 pairs, mostly from liquid drops on ceramics or glass and then raised by 28% (the median by which the solid metals' calculated surface energies exceed their liquids' measured surface tensions), and were 0.76 J/m² too high on average, most of all on nitrides, SiC and diamond, and their differences were worse than predicting none (1.04 against 0.54 J/m²). The dipole is unchecked. Where two metals' barriers were calculated to differ by 0.65 eV or more, the measured difference was typically a third of that, so a ranking of metals is the calculation's, and may not hold in real contacts. The 25 electron barriers that were calculated at 0.6 eV or less, with 1.5 eV or more for holes, were 0.5 eV too low on average. About a fifth of the library was added after this comparison: most of its magnets, ordered alloys and semimetals, every crystal of over 24 atoms, and those with Pr, Nd or a noble gas. Eleven electron barriers with those metals, seven of them Cr's, were then 0.77 eV off, or 0.43 without Cr on BN, which was 2.2 eV too low. Three more were stopped unfinished.", "properties": {"electron barrier": {"bar": "missed, with an error in a change of substrate of 0.63 eV, against a bar of 0.40 and 1.31 for predicting no change", "least_change_taken_as_resolved": "0.65 eV"}, "hole barrier": {"bar": "missed, with an error in a change of substrate of 0.80 eV, against a bar of 0.40 and 1.71 for predicting no change", "least_change_taken_as_resolved": "0.8 eV"}}, "failed": {"a barrier's change between two metals on one substrate": "an error of 0.44 eV, against a bar of 0.40 and 0.38 for predicting no change", "work of separation": "an error in a change of 1.04 J/m², against a bar of 0.45 and 0.54 for predicting no change"}}, "known_limit": "Against measurements of liquid metals on crystals with a gap, this method's works of separation did worse than predicting no change. They are those of ideal, clean faces, and can be many times the measured ones, above all on diamond, SiC and nitrides.", "warnings": ["Nothing tests how far the two crystals would react in time, or whether this interface could be grown. Other faces, endings or oxygen contents can give very different values."], "substrate": {"formula": "YScO3", "space_group": "Pnma", "lattice_lengths_A": [5.715, 7.888, 5.417], "face": "(001)", "cells_in_the_ending": 1, "outer_planes_before_relaxing": "O₂, O at 0.3 Å, Y₂Sc₂ at 1.0 Å, O at 1.7 Å", "on_the_relaxed_bare_face": "each element's outermost atom lies at a depth of 0.0 Å for O, 0.5 Å for Y and 0.8 Å for Sc", "hse06_gap_eV": 6.3, "r2scan_rvv10_gap_without_spin_orbit_coupling_eV": 5.03, "spin_orbit_coupling_included": true, "bare_ionisation_energy_eV": 6.75, "bare_electron_affinity_eV": 0.45}, "film": {"formula": "YSi2", "space_group": "I4_1/amd", "lattice_lengths_A": [3.953, 3.953, 14.593], "face": "(001)", "cells_in_the_ending": 1, "outer_planes_before_relaxing": "Si, Y at 1.2 Å, Si at 2.4 Å", "on_the_relaxed_bare_face": "each element's outermost atom lies at a depth of 0.0 Å for Si and 1.1 Å for Y", "note": "The lattice lengths are the unstrained crystal's, and the bare levels the strained film's.", "bare_work_function_eV": 4.51}, "fit": "6 cells of YSi₂(001) on 2 of YScO₃(001), with [010] along [010], in 90.2 Å² and 212 atoms; the film is strained by −0.2% and −3.6% in the plane and +2.7% along its normal", "values": {"electron_barrier_eV": 2.38, "hole_barrier_eV": 3.92, "work_of_separation_J_per_m2": 1.52, "shortest_distance_across_A": 1.73, "interface_dipole_eV": 1.68}, "standard_errors": {}, "definitions": {"electron_barrier_eV": "The substrate's conduction edge less the Fermi level.", "hole_barrier_eV": "The Fermi level less the substrate's valence edge.", "work_of_separation_J_per_m2": "The energy to part the interface into two relaxed slabs, with the film still strained.", "shortest_distance_across_A": "The shortest distance between an atom of the substrate and one of the film.", "interface_dipole_eV": "How far joining raises the film's levels against the substrate's, from where a common vacuum level puts them."}, "search": ["the learned potential PET-MAD, with D3's dispersion, relaxed 32 placings, and has a work of separation of 1.47 J/m² for this one", "YScO₃ ends, before relaxing and in one cell of its face, in O₂, O at 0.3 Å, Y₂Sc₂ at 1.0 Å, O at 1.7 Å", "YSi₂ ends, before relaxing and in one cell of its face, in Si, Y at 1.2 Å, Si at 2.4 Å"], "other_endings": [], "bonding": "shortest distance across 1.73 Å (Si–O, the film's atom first); contacts within 1.17 times their covalent radii and 0.7 Å of both atoms' shortest: Si–O 4.4 per nm² at 1.73–1.76 Å, Y–O 2.2 per nm² at 2.27–2.33 Å, Si–Sc 2.2 per nm² at 2.83 Å, Si–Y 4.4 per nm² at 3.22–3.39 Å, Y–Y 1.1 per nm² at 3.68 Å", "structure": {"cell_A": [[0.0, 7.888, 0.0], [-11.43, 0.0, 0.0], [0.0, 0.0, 46.08]], "symbols": "O O O Y Sc Sc Y O O O O O O Y Sc Sc Y O O O O O O Y Sc Sc Y O O O O O O Y Sc Sc Y O O O O O O Y Sc Sc Y O O O O O O Y Sc Sc Y O O O O O O Y Sc Sc Y O O O O O O Y Sc Sc Y O O O O O O Y Sc Sc Y O O O O O O Y Sc Sc Y O O O O O O Y Sc Sc Y O O O O O O Y Sc Sc Y O O O O O O Y Sc Sc Y O O O O O O Y Sc Sc Y O O O Si Y Si Si Y Si Si Y Si Si Y Si Si Y Si Si Y Si Si Y Si Si Y Si Si Y Si Si Y Si Si Y Si Si Y Si Si Y Si Si Y Si Si Y Si Si Y Si Si Y Si Si Y Si Si Y Si Si Y Si Si Y Si Si Y Si Si Y Si Si Y Si", "substrate_atoms": 140, "positions_from_the_learned_potential_A": [[-3.63, 3.76, 6.64], [-3.62, 0.18, 6.65], [-5.39, 5.92, 6.91], [-2.64, 1.97, 7.38], [-5.49, 7.85, 7.43], [-5.49, 3.98, 7.43], [-3.11, 5.92, 7.42], [-0.37, 1.97, 7.68], [-1.65, 4.49, 8.5], [-1.65, 7.34, 8.5], [-4.63, 4.36, 9.19], [-4.63, 7.46, 9.19], [-3.18, 1.97, 9.46], [-0.36, 5.91, 9.97], [-2.81, 7.87, 10.14], [-2.81, 3.96, 10.13], [-5.33, 1.97, 10.25], [-2.52, 5.92, 10.84], [-1.1, 3.38, 11.17], [-1.1, 0.57, 11.17], [-3.96, 3.41, 11.81], [-3.96, 0.53, 11.81], [-5.39, 5.92, 12.13], [-2.49, 1.97, 12.73], [-5.71, 0.0, 12.83], [-5.71, 3.94, 12.83], [-3.22, 5.92, 12.94], [-0.33, 1.97, 13.53], [-1.76, 4.48, 13.86], [-1.76, 7.36, 13.86], [-4.61, 4.48, 14.52], [-4.61, 7.36, 14.52], [-3.18, 1.97, 14.84], [-0.36, 5.92, 15.44], [-2.86, 0.0, 15.54], [-2.86, 3.94, 15.54], [-5.35, 1.97, 15.64], [-2.53, 5.92, 16.24], [-1.1, 3.41, 16.57], [-1.1, 0.53, 16.57], [-3.96, 3.41, 17.22], [-3.96, 0.53, 17.22], [-5.39, 5.92, 17.55], [-2.49, 1.97, 18.15], [-5.71, 0.0, 18.25], [-5.71, 3.94, 18.25], [-3.22, 5.92, 18.35], [-0.33, 1.97, 18.95], [-1.76, 4.48, 19.27], [-1.76, 7.36, 19.27], [-4.63, 4.44, 19.98], [-4.62, 7.38, 19.98], [-3.18, 1.97, 20.31], [-0.4, 5.92, 20.83], [-2.85, 0.03, 20.99], [-2.85, 3.91, 21.0], [-5.37, 1.98, 21.07], [-2.61, 5.92, 21.67], [-0.98, 3.57, 21.83], [-0.98, 0.37, 21.84], [-4.06, 3.38, 22.73], [-4.06, 0.56, 22.73], [-5.48, 5.92, 23.13], [-2.74, 1.97, 24.04], [-5.83, 0.04, 23.74], [-5.82, 3.91, 23.74], [-3.28, 5.92, 23.73], [-0.31, 1.97, 24.2], [-1.98, 4.23, 24.35], [-1.98, 7.61, 24.36], [-9.34, 3.76, 6.64], [-9.34, 0.18, 6.65], [-11.1, 5.92, 6.91], [-8.35, 1.97, 7.38], [-11.21, 7.85, 7.43], [-11.21, 3.98, 7.43], [-8.82, 5.92, 7.42], [-6.08, 1.97, 7.68], [-7.37, 4.49, 8.5], [-7.36, 7.34, 8.5], [-10.35, 4.36, 9.19], [-10.34, 7.46, 9.19], [-8.9, 1.97, 9.46], [-6.07, 5.91, 9.97], [-8.53, 7.87, 10.14], [-8.53, 3.96, 10.13], [-11.05, 1.97, 10.25], [-8.23, 5.92, 10.84], [-6.82, 3.38, 11.17], [-6.82, 0.57, 11.17], [-9.67, 3.41, 11.81], [-9.67, 0.53, 11.81], [-11.1, 5.92, 12.13], [-8.21, 1.97, 12.73], [0.0, 0.0, 12.83], [0.0, 3.94, 12.83], [-8.94, 5.92, 12.94], [-6.04, 1.97, 13.53], [-7.47, 4.48, 13.86], [-7.47, 7.36, 13.86], [-10.33, 4.48, 14.52], [-10.33, 7.36, 14.52], [-8.9, 1.97, 14.84], [-6.08, 5.92, 15.44], [-8.57, 0.0, 15.54], [-8.57, 3.94, 15.54], [-11.07, 1.97, 15.64], [-8.25, 5.92, 16.24], [-6.82, 3.41, 16.57], [-6.82, 0.53, 16.57], [-9.67, 3.41, 17.22], [-9.67, 0.53, 17.22], [-11.1, 5.92, 17.55], [-8.21, 1.97, 18.15], [0.0, 0.0, 18.25], [0.0, 3.94, 18.25], [-8.94, 5.92, 18.35], [-6.04, 1.97, 18.95], [-7.47, 4.48, 19.27], [-7.47, 7.36, 19.27], [-10.31, 4.5, 19.91], [-10.31, 7.33, 19.91], [-8.91, 1.98, 20.28], [-6.04, 5.91, 20.86], [-8.58, 0.01, 20.88], [-8.58, 3.94, 20.89], [-11.1, 1.97, 21.01], [-8.21, 5.92, 21.53], [-6.86, 3.41, 22.05], [-6.86, 0.55, 22.04], [-9.68, 3.51, 22.62], [-9.7, 0.45, 22.6], [-11.11, 5.92, 23.06], [-8.35, 1.96, 23.49], [-0.05, 0.01, 23.6], [-0.05, 3.93, 23.6], [-8.93, 5.91, 23.51], [-6.33, 1.98, 24.48], [-7.67, 4.43, 24.68], [-7.72, 7.49, 24.6], [-4.89, 5.91, 39.44], [-2.99, 3.94, 38.3], [-4.89, 5.91, 37.14], [-2.98, 5.92, 35.81], [-4.89, 3.94, 34.63], [-2.98, 5.91, 33.47], [-2.99, 3.94, 32.2], [-4.95, 5.91, 30.98], [-2.98, 3.9, 29.88], [-4.95, 3.89, 28.48], [-2.96, 5.91, 27.88], [-1.62, 7.69, 26.09], [-1.08, 5.91, 39.44], [-10.61, 3.94, 38.3], [-1.08, 5.91, 37.14], [-10.6, 5.92, 35.81], [-1.08, 3.94, 34.63], [-10.6, 5.91, 33.47], [-10.6, 3.94, 32.2], [-1.04, 5.91, 31.03], [-10.48, 3.9, 29.8], [-1.01, 3.86, 28.56], [-10.75, 5.91, 27.26], [-8.97, 7.81, 25.8], [-8.7, 5.91, 39.44], [-6.8, 3.94, 38.3], [-8.7, 5.91, 37.14], [-6.79, 5.92, 35.81], [-8.7, 3.94, 34.63], [-6.79, 5.91, 33.47], [-6.79, 3.94, 32.2], [-8.68, 5.91, 31.03], [-6.96, 3.9, 29.63], [-8.76, 3.73, 28.1], [-6.81, 5.89, 27.22], [-4.46, 7.77, 26.22], [-4.89, 1.97, 39.44], [-2.99, 7.88, 38.3], [-4.89, 1.97, 37.14], [-2.98, 1.97, 35.81], [-4.89, 7.89, 34.63], [-2.98, 1.97, 33.47], [-2.99, 7.88, 32.2], [-4.96, 1.97, 30.99], [-2.98, 0.04, 29.89], [-4.95, 0.02, 28.5], [-2.94, 1.96, 27.68], [-1.64, 4.14, 26.08], [-1.08, 1.97, 39.44], [-10.61, 7.88, 38.3], [-1.08, 1.97, 37.14], [-10.6, 1.97, 35.81], [-1.08, 7.89, 34.63], [-10.6, 1.97, 33.47], [-10.6, 7.88, 32.2], [-1.04, 1.97, 31.07], [-10.48, 0.04, 29.8], [-1.0, 0.06, 28.57], [-11.02, 1.97, 26.43], [-8.96, 4.01, 25.8], [-8.7, 1.97, 39.44], [-6.8, 7.88, 38.3], [-8.7, 1.97, 37.14], [-6.79, 1.97, 35.81], [-8.7, 7.89, 34.63], [-6.79, 1.97, 33.47], [-6.79, 7.88, 32.2], [-8.68, 1.97, 31.09], [-6.96, 0.04, 29.63], [-8.76, 0.17, 28.09], [-6.6, 1.95, 26.71], [-4.4, 4.04, 26.21]], "relaxed_positions_A": [[-3.63, 3.76, 6.64], [-3.62, 0.18, 6.65], [-5.39, 5.92, 6.91], [-2.64, 1.97, 7.38], [-5.49, 7.85, 7.43], [-5.49, 3.98, 7.43], [-3.11, 5.92, 7.42], [-0.37, 1.97, 7.68], [-1.65, 4.49, 8.5], [-1.65, 7.34, 8.5], [-4.63, 4.36, 9.19], [-4.63, 7.46, 9.19], [-3.18, 1.97, 9.46], [-0.36, 5.91, 9.97], [-2.81, 7.87, 10.14], [-2.81, 3.96, 10.13], [-5.33, 1.97, 10.25], [-2.52, 5.92, 10.84], [-1.1, 3.38, 11.17], [-1.1, 0.57, 11.17], [-3.96, 3.41, 11.81], [-3.96, 0.53, 11.81], [-5.39, 5.92, 12.13], [-2.49, 1.97, 12.73], [-5.71, 0.0, 12.83], [-5.71, 3.94, 12.83], [-3.22, 5.92, 12.94], [-0.33, 1.97, 13.53], [-1.76, 4.48, 13.86], [-1.76, 7.36, 13.86], [-4.61, 4.48, 14.52], [-4.61, 7.36, 14.52], [-3.18, 1.97, 14.84], [-0.36, 5.92, 15.44], [-2.86, 0.0, 15.54], [-2.86, 3.94, 15.54], [-5.35, 1.97, 15.64], [-2.53, 5.92, 16.24], [-1.1, 3.41, 16.57], [-1.1, 0.53, 16.57], [-3.96, 3.41, 17.22], [-3.96, 0.53, 17.22], [-5.39, 5.92, 17.55], [-2.49, 1.97, 18.15], [-5.71, 0.0, 18.25], [-5.71, 3.94, 18.25], [-3.22, 5.92, 18.35], [-0.33, 1.97, 18.95], [-1.76, 4.48, 19.27], [-1.76, 7.36, 19.27], [-4.62, 4.46, 19.95], [-4.62, 7.37, 19.95], [-3.17, 1.97, 20.29], [-0.41, 5.92, 20.86], [-2.85, 0.03, 21.01], [-2.85, 3.91, 21.01], [-5.35, 1.98, 21.09], [-2.62, 5.92, 21.68], [-0.98, 3.59, 21.84], [-0.98, 0.36, 21.84], [-4.08, 3.37, 22.69], [-4.08, 0.57, 22.68], [-5.49, 5.92, 23.12], [-2.78, 1.97, 24.05], [-5.83, 0.04, 23.73], [-5.83, 3.9, 23.73], [-3.3, 5.91, 23.79], [-0.32, 1.97, 24.22], [-1.99, 4.2, 24.35], [-1.99, 7.63, 24.35], [-9.34, 3.76, 6.64], [-9.34, 0.18, 6.65], [-11.1, 5.92, 6.91], [-8.35, 1.97, 7.38], [-11.21, 7.85, 7.43], [-11.21, 3.98, 7.43], [-8.82, 5.92, 7.42], [-6.08, 1.97, 7.68], [-7.37, 4.49, 8.5], [-7.36, 7.34, 8.5], [-10.35, 4.36, 9.19], [-10.34, 7.46, 9.19], [-8.9, 1.97, 9.46], [-6.07, 5.91, 9.97], [-8.53, 7.87, 10.14], [-8.53, 3.96, 10.13], [-11.05, 1.97, 10.25], [-8.23, 5.92, 10.84], [-6.82, 3.38, 11.17], [-6.82, 0.57, 11.17], [-9.67, 3.41, 11.81], [-9.67, 0.53, 11.81], [-11.1, 5.92, 12.13], [-8.21, 1.97, 12.73], [0.0, 0.0, 12.83], [0.0, 3.94, 12.83], [-8.94, 5.92, 12.94], [-6.04, 1.97, 13.53], [-7.47, 4.48, 13.86], [-7.47, 7.36, 13.86], [-10.33, 4.48, 14.52], [-10.33, 7.36, 14.52], [-8.9, 1.97, 14.84], [-6.08, 5.92, 15.44], [-8.57, 0.0, 15.54], [-8.57, 3.94, 15.54], [-11.07, 1.97, 15.64], [-8.25, 5.92, 16.24], [-6.82, 3.41, 16.57], [-6.82, 0.53, 16.57], [-9.67, 3.41, 17.22], [-9.67, 0.53, 17.22], [-11.1, 5.92, 17.55], [-8.21, 1.97, 18.15], [0.0, 0.0, 18.25], [0.0, 3.94, 18.25], [-8.94, 5.92, 18.35], [-6.04, 1.97, 18.95], [-7.47, 4.48, 19.27], [-7.47, 7.36, 19.27], [-10.3, 4.51, 19.89], [-10.31, 7.33, 19.89], [-8.91, 1.97, 20.25], [-6.03, 5.92, 20.88], [-8.58, 0.01, 20.88], [-8.58, 3.94, 20.88], [-11.1, 1.97, 21.05], [-8.22, 5.92, 21.52], [-6.86, 3.41, 22.02], [-6.86, 0.54, 22.01], [-9.71, 3.47, 22.57], [-9.72, 0.48, 22.57], [-11.11, 5.92, 23.08], [-8.33, 1.97, 23.46], [-0.05, 0.02, 23.62], [-0.05, 3.92, 23.62], [-8.93, 5.91, 23.52], [-6.33, 1.97, 24.46], [-7.72, 4.35, 24.58], [-7.74, 7.5, 24.56], [-4.89, 5.91, 39.52], [-2.98, 3.94, 38.38], [-4.88, 5.91, 37.22], [-2.98, 5.91, 35.9], [-4.88, 3.94, 34.71], [-2.97, 5.91, 33.56], [-2.98, 3.94, 32.29], [-4.92, 5.91, 31.07], [-3.01, 3.91, 29.94], [-4.94, 3.9, 28.48], [-2.98, 5.91, 27.91], [-1.67, 7.7, 26.08], [-1.08, 5.91, 39.52], [-10.6, 3.94, 38.38], [-1.07, 5.91, 37.22], [-10.6, 5.91, 35.9], [-1.07, 3.94, 34.71], [-10.59, 5.91, 33.56], [-10.6, 3.94, 32.29], [-1.07, 5.91, 31.13], [-10.47, 3.9, 29.82], [-1.03, 3.87, 28.61], [-10.78, 5.91, 27.23], [-8.96, 7.81, 25.74], [-8.7, 5.91, 39.52], [-6.79, 3.94, 38.38], [-8.69, 5.91, 37.22], [-6.79, 5.91, 35.9], [-8.69, 3.94, 34.71], [-6.78, 5.91, 33.56], [-6.79, 3.94, 32.29], [-8.67, 5.91, 31.01], [-6.98, 3.89, 29.63], [-8.77, 3.73, 28.05], [-6.77, 5.91, 27.34], [-4.41, 7.78, 26.17], [-4.89, 1.97, 39.52], [-2.98, 7.88, 38.38], [-4.88, 1.97, 37.22], [-2.98, 1.97, 35.9], [-4.88, 7.89, 34.71], [-2.97, 1.97, 33.56], [-2.98, 7.88, 32.29], [-4.95, 1.97, 31.02], [-3.01, 0.02, 29.94], [-4.95, 0.04, 28.48], [-2.96, 1.97, 27.73], [-1.68, 4.13, 26.08], [-1.08, 1.97, 39.52], [-10.6, 7.88, 38.38], [-1.07, 1.97, 37.22], [-10.6, 1.97, 35.9], [-1.07, 7.89, 34.71], [-10.59, 1.97, 33.56], [-10.6, 7.88, 32.29], [-1.07, 1.97, 31.12], [-10.47, 0.04, 29.82], [-1.03, 0.07, 28.61], [-11.01, 1.97, 26.43], [-8.96, 4.02, 25.75], [-8.7, 1.97, 39.52], [-6.79, 7.88, 38.38], [-8.69, 1.97, 37.22], [-6.79, 1.97, 35.9], [-8.69, 7.89, 34.71], [-6.78, 1.97, 33.56], [-6.79, 7.88, 32.29], [-8.67, 1.97, 31.11], [-6.98, 0.05, 29.63], [-8.77, 0.21, 28.05], [-6.59, 1.97, 26.72], [-4.4, 4.05, 26.17]], "largest_force_eV_per_A": 0.036}, "run_times": ["structure search with the learned potential PET-MAD and D3 (212 atoms): 572 s on 16 vCPUs (AMD EPYC).", "r²SCAN+rVV10 potentials and edges of a bulk crystal in our DFT code (20 atoms): 13 s on 16 vCPUs (AMD EPYC).", "HSE06 band edges of a bulk crystal in our DFT code (20 atoms): 14 s on 60 vCPUs (AMD EPYC).", "r²SCAN+rVV10 relaxation of a slab in our DFT code, 3 runs (72 to 212 atoms): 65 to 510 s each on 16 vCPUs (AMD EPYC, Intel Xeon).", "r²SCAN+rVV10 single point of a slab in our DFT code (212 atoms): 242 s on 60 vCPUs (Intel Xeon).", "r²SCAN+rVV10 single point of a slab in our DFT code, 2 runs (72 to 140 atoms): 60 to 231 s each on 16 vCPUs (Intel Xeon)."]}